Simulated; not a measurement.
{"material": "Pm-3m TmAu(110) on Ia-3d Y₃Al₅O₁₂(110)", "family": "metals on semiconductors and insulators", "design": {"substrate": "Y3Al5O12", "film": "TmAu", "fit": 1}, "method": "One abrupt interface between two stoichiometric slabs in vacuum, at 0 K, with the film strained to the substrate. Indices are on the axes of each space group's standard setting. Each crystal was relaxed beforehand in r²SCAN+rVV10 in VASP. The learned potential PET-MAD ranked its faces and endings, and with D3 chose the arrangement, and but for magnetic metals and some other magnets set the film's thinning and inner displacements and each slab's far face, which DFT holds as they are. r²SCAN+rVV10 in our DFT code (PAW, 480 eV, dipole correction) relaxed up to 6 Å on each side of the interface, and the same atoms of each slab alone, for up to three pairs of endings. The values are those of the pair with the highest work of separation less the cost of its two cuts, which is the potential's less what the bare slabs gain in DFT. That pair's bare substrate is then looked up in a table, made once beforehand, of the slabs that this library's calculations relaxed for the same cut of that face. The lowest in the same cell and on the same k-mesh is taken, unless one on another mesh, or in a smaller cell that tiles this one, is clearly lower. Any with more paired anions is passed over. The table's slab is run as it stands, in this cell and on this k-mesh, and here it's 0.26 J/m² lower than the search's own. So the work of separation, the substrate's bare levels and the dipole are that slab's. The bare film is the search's own, and may not be its lowest. The field that carries the joined cell's band edges to the interface is still fitted with the search's own slab. Band edges are those of the unstrained bulk crystals in HSE06, plus any spin–orbit shift, lined up by the atoms' potentials in each slab's middle, and followed to the interface along any field there. The spin–orbit shifts of Y₃Al₅O₁₂ are from r²SCAN in VASP.", "check_against_measurements": {"summary": "The barriers were compared with published measurements on 249 pairs, whatever face was measured and with a pair's two barriers related by its measured gap, and were 0.45 eV off for electrons and 0.53 for holes (root mean square), with the largest misses on wide gaps. Their differences between two substrates under one metal beat predicting none, though for electrons only narrowly without the gaps of over 5 eV, but those between two metals on one substrate didn't: they were 0.44 eV off against 0.38, though 70% of those measured at 0.2 eV or more had the right sign. The works were compared with those of 62 pairs, mostly from liquid drops on ceramics or glass and then raised by 28% (the median by which the solid metals' calculated surface energies exceed their liquids' measured surface tensions), and were 0.76 J/m² too high on average, most of all on nitrides, SiC and diamond, and their differences were worse than predicting none (1.04 against 0.54 J/m²). The dipole is unchecked. Where two metals' barriers were calculated to differ by 0.65 eV or more, the measured difference was typically a third of that, so a ranking of metals is the calculation's, and may not hold in real contacts. The 25 electron barriers that were calculated at 0.6 eV or less, with 1.5 eV or more for holes, were 0.5 eV too low on average. About a fifth of the library was added after this comparison: most of its magnets, ordered alloys and semimetals, every crystal of over 24 atoms, and those with Pr, Nd or a noble gas. Eleven electron barriers with those metals, seven of them Cr's, were then 0.77 eV off, or 0.43 without Cr on BN, which was 2.2 eV too low. Three more were stopped unfinished.", "properties": {"electron barrier": {"bar": "missed, with an error in a change of substrate of 0.63 eV, against a bar of 0.40 and 1.31 for predicting no change", "least_change_taken_as_resolved": "0.65 eV"}, "hole barrier": {"bar": "missed, with an error in a change of substrate of 0.80 eV, against a bar of 0.40 and 1.71 for predicting no change", "least_change_taken_as_resolved": "0.8 eV"}}, "failed": {"a barrier's change between two metals on one substrate": "an error of 0.44 eV, against a bar of 0.40 and 0.38 for predicting no change", "work of separation": "an error in a change of 1.04 J/m², against a bar of 0.45 and 0.54 for predicting no change"}}, "known_limit": "Against measurements of liquid metals on crystals with a gap, this method's works of separation did worse than predicting no change. They are those of ideal, clean faces, and can be many times the measured ones, above all on diamond, SiC and nitrides. Where our DFT code holds a lanthanide's 4f shell in the core, it uses pslibrary's PAW files with an added f projector. That projector was set by agreement with VASP, so a repeat in VASP isn't wholly independent.", "warnings": ["The 4f electrons of Tm are held in the core, as for a trivalent atom, by pslibrary's PAW files with an added f projector that was set by agreement with VASP.", "Only those faces of Y₃Al₅O₁₂ that have small cells were tried, so it may have one of lower energy.", "Nothing tests how far the two crystals would react in time, or whether this interface could be grown. Other faces, endings or oxygen contents can give very different values."], "caution": "Some of these results are doubtful; see the notes after them.", "substrate": {"formula": "Y3Al5O12", "space_group": "Ia-3d", "lattice_lengths_A": [11.98, 11.98, 11.98], "face": "(110)", "cells_in_the_ending": 1, "outer_planes_before_relaxing": "O, YAl at 0.4 Å, O₃ at 1.0 Å, Y₂Al₂O₄ at 1.6 Å (the cut goes through a plane of O₄, and leaves it partly filled, with O)", "on_the_relaxed_bare_face": "each element's outermost atom lies at a depth of 0.0 Å for O, 0.6 Å for Y and 0.7 Å for Al", "hse06_gap_eV": 6.25, "r2scan_rvv10_gap_without_spin_orbit_coupling_eV": 5.06, "spin_orbit_coupling_included": true, "bare_ionisation_energy_eV": 7.45, "bare_electron_affinity_eV": 1.2}, "film": {"formula": "TmAu", "space_group": "Pm-3m", "lattice_lengths_A": [3.51, 3.51, 3.51], "face": "(110)", "cells_in_the_ending": 1, "outer_planes_before_relaxing": "TmAu, TmAu at 2.5 Å", "on_the_relaxed_bare_face": "each element's outermost atom lies at a depth of 0.0 Å for Tm and 0.3 Å for Au", "note": "The lattice lengths are the unstrained crystal's, and the bare levels the strained film's.", "bare_work_function_eV": 3.62}, "fit": "6 cells of TmAu(110) on 1 of Y₃Al₅O₁₂(110), with [001] along [1-1-1], in 101.5 Å² and 260 atoms; the film is strained by −1.5% and −1.5% in the plane and +1.6% along its normal", "values": {"electron_barrier_eV": 1.15, "hole_barrier_eV": 5.1, "work_of_separation_J_per_m2": 2.47, "shortest_distance_across_A": 2.09, "interface_dipole_eV": 1.27}, "standard_errors": {}, "definitions": {"electron_barrier_eV": "The substrate's conduction edge less the Fermi level.", "hole_barrier_eV": "The Fermi level less the substrate's valence edge.", "work_of_separation_J_per_m2": "The energy to part the interface into two relaxed slabs, with the film still strained.", "shortest_distance_across_A": "The shortest distance between an atom of the substrate and one of the film.", "interface_dipole_eV": "How far joining raises the film's levels against the substrate's, from where a common vacuum level puts them."}, "search": ["the learned potential PET-MAD, with D3's dispersion, relaxed 32 placings, and has a work of separation of 2.61 J/m² for this one, against its own bare slabs", "Y₃Al₅O₁₂ ends, before relaxing and in one cell of its face, in O, YAl at 0.4 Å, O₃ at 1.0 Å, Y₂Al₂O₄ at 1.6 Å (the cut goes through a plane of O₄, and leaves it partly filled, with O)", "TmAu ends, before relaxing and in one cell of its face, in TmAu, TmAu at 2.5 Å", "the potential has no spin, and was given Y in place of Tm"], "other_endings": [], "bonding": "shortest distance across 2.09 Å (Tm–O, the film's atom first); contacts within 1.17 times their covalent radii and 0.7 Å of both atoms' shortest: Tm–O 9.9 per nm² at 2.09–2.47 Å, Au–Al 3.0 per nm² at 2.47–2.64 Å, Tm–Al 1.0 per nm² at 3.03 Å, Au–Y 3.9 per nm² at 3.07–3.20 Å", "structure": {"cell_A": [[10.375, 0.0, 0.0], [-3.458, 9.782, 0.0], [0.0, 0.0, 48.0]], "symbols": "O Y Al O O O Y Y Al Al O O O O O O O O Al Al Al Al O O O O O O O O Y Y Al Al O O O O Y Y Al Al O O O O Y Y Al Al O O O O O O O O Al Al Al Al O O O O O O O O Y Y Al Al O O O O Y Y Al Al O O O O Y Y Al Al O O O O O O O O Al Al Al Al O O O O O O O O Y Y Al Al O O O O Y Y Al Al O O O O Y Y Al Al O O O O O O O O Al Al Al Al O O O O O O O O Y Y Al Al O O O O Y Y Al Al O O O O Y Y Al Al O O O O O O O O Al Al Al Al O O O O O O O O Y Y Al Al O O O Y Al O Tm Au Tm Au Tm Au Tm Au Tm Au Tm Au Tm Au Tm Au Tm Au Tm Au Tm Au Tm Au Tm Au Tm Au Tm Au Tm Au Tm Au Tm Au Tm Au Tm Au Tm Au Tm Au Tm Au Tm Au Tm Au Tm Au Tm Au Tm Au Tm Au Tm Au", "substrate_atoms": 200, "positions_from_the_learned_potential_A": [[2.89, 2.3, 7.17], [6.27, 4.74, 7.53], [4.39, 2.21, 7.94], [6.03, 1.92, 7.27], [2.37, 5.06, 7.95], [-0.4, 4.88, 7.88], [1.13, 3.18, 8.04], [0.95, 6.58, 8.37], [4.17, 7.96, 8.57], [7.53, 1.71, 8.26], [9.15, 1.07, 8.17], [2.61, 8.51, 8.28], [7.46, 6.0, 8.62], [4.8, 3.78, 8.7], [4.73, 6.34, 8.51], [7.62, 3.45, 8.71], [0.26, 8.62, 9.24], [1.24, 1.22, 9.25], [10.16, 0.24, 9.46], [-1.57, 4.86, 9.3], [3.47, 4.93, 9.38], [1.76, 9.61, 9.5], [6.73, 1.01, 9.72], [5.3, 8.72, 9.63], [2.34, 3.56, 10.07], [-0.52, 6.25, 10.13], [-0.54, 3.62, 10.26], [2.37, 6.26, 10.24], [-2.57, 8.49, 10.32], [4.19, 1.4, 9.73], [6.21, 6.73, 10.37], [6.19, 3.14, 10.53], [2.49, 1.82, 10.29], [-0.86, 7.96, 10.4], [4.67, 4.9, 10.94], [7.5, 4.93, 10.97], [2.14, 9.02, 11.19], [9.82, 0.8, 11.17], [0.88, 4.87, 11.48], [7.76, 0.02, 11.61], [2.6, 7.35, 11.58], [9.49, 2.49, 11.53], [4.29, 7.56, 11.99], [7.8, 2.3, 12.01], [-0.49, 8.42, 12.11], [2.28, 1.38, 12.02], [4.28, 0.58, 12.62], [-2.61, 9.16, 12.54], [7.79, 5.51, 12.59], [4.31, 4.3, 12.55], [5.27, 2.79, 12.59], [6.8, 6.98, 12.62], [0.14, 3.12, 12.81], [1.59, 6.66, 12.81], [-0.89, 5.78, 12.96], [2.62, 4.0, 12.96], [5.65, 9.19, 13.48], [6.45, 0.59, 13.48], [6.92, 2.45, 13.65], [1.73, 2.45, 13.65], [5.19, 7.34, 13.65], [-0.0, 7.34, 13.65], [4.72, 5.48, 13.81], [7.38, 4.3, 13.81], [0.89, 8.89, 14.34], [0.84, 0.89, 14.34], [3.32, 1.77, 14.48], [-1.59, 8.01, 14.48], [8.51, 2.06, 14.65], [3.6, 7.72, 14.65], [-0.86, 4.28, 14.71], [2.59, 5.5, 14.71], [2.59, 9.17, 14.71], [9.51, 0.61, 14.71], [0.47, 6.26, 15.17], [1.26, 3.52, 15.17], [6.08, 7.16, 15.34], [6.02, 2.62, 15.34], [2.59, -0.0, 15.76], [6.05, 4.89, 15.76], [7.78, 7.34, 15.76], [4.32, 2.45, 15.76], [8.18, 5.67, 16.19], [3.92, 4.11, 16.19], [9.21, 0.08, 16.36], [2.9, 9.7, 16.36], [4.32, 7.95, 16.82], [7.78, 1.83, 16.82], [0.86, 3.06, 16.82], [0.86, 6.72, 16.82], [2.57, 6.26, 16.88], [-0.84, 3.52, 16.88], [4.02, 1.28, 17.05], [-2.29, 8.51, 17.05], [1.17, 1.36, 17.19], [0.56, 8.42, 17.19], [7.05, 3.83, 17.71], [5.05, 5.95, 17.71], [3.46, 4.89, 17.88], [5.19, -0.0, 17.88], [0.0, 0.0, 17.88], [-1.73, 4.89, 17.88], [-0.14, 5.95, 18.05], [1.87, 3.83, 18.05], [5.75, 8.42, 18.57], [6.35, 1.36, 18.57], [2.9, 8.51, 18.71], [9.21, 1.28, 18.71], [4.35, 3.52, 18.88], [7.75, 6.26, 18.88], [2.59, 1.83, 18.94], [-0.86, 7.95, 18.94], [6.05, 6.72, 18.94], [6.05, 3.06, 18.94], [-2.29, 9.7, 19.4], [4.02, 0.08, 19.4], [-1.26, 4.11, 19.57], [2.99, 5.67, 19.57], [4.32, 9.78, 20.0], [0.86, 4.89, 20.0], [-0.86, 2.45, 20.0], [2.59, 7.34, 20.0], [0.84, 2.62, 20.43], [0.89, 7.16, 20.43], [6.45, 3.52, 20.6], [5.65, 6.26, 20.6], [7.78, 5.5, 21.06], [4.32, 4.28, 21.06], [4.32, 0.61, 21.06], [-2.59, 9.17, 21.06], [-1.59, 7.72, 21.12], [3.32, 2.06, 21.12], [3.6, 8.01, 21.29], [8.51, 1.77, 21.29], [6.02, 0.89, 21.43], [6.08, 8.89, 21.43], [2.2, 4.3, 21.95], [-0.47, 5.48, 21.95], [-0.0, 7.34, 22.12], [5.19, 7.34, 22.12], [1.73, 2.45, 22.12], [6.92, 2.45, 22.12], [1.26, 0.59, 22.29], [0.47, 9.19, 22.29], [7.81, 3.99, 22.84], [4.3, 5.78, 22.82], [6.78, 6.66, 22.97], [5.31, 3.12, 22.96], [1.61, 6.98, 23.15], [0.13, 2.81, 23.14], [2.6, 9.16, 23.14], [9.5, 0.64, 23.16], [-0.85, 4.28, 23.19], [2.59, 5.51, 23.17], [7.36, 1.38, 23.65], [4.71, 8.42, 23.62], [2.6, 2.27, 23.81], [-0.86, 7.52, 23.83], [6.06, 4.86, 24.23], [2.57, 0.0, 24.17], [4.29, 2.48, 24.23], [-2.56, 7.32, 24.23], [4.65, 0.79, 24.61], [-2.95, 8.99, 24.67], [2.32, 4.95, 24.81], [-0.55, 4.78, 24.86], [0.92, 3.06, 25.32], [0.93, 6.72, 25.37], [4.31, 7.88, 25.23], [7.76, 1.85, 25.3], [9.46, 1.35, 25.37], [2.64, 8.45, 25.43], [7.52, 6.14, 25.52], [4.65, 3.57, 25.56], [4.68, 6.22, 25.6], [7.47, 3.51, 25.77], [0.2, 8.72, 26.33], [1.66, 1.07, 26.26], [-3.35, 9.77, 26.34], [-1.7, 4.86, 26.4], [3.47, 4.91, 26.37], [5.05, 0.11, 26.22], [6.65, 1.01, 26.43], [5.4, 8.63, 26.41], [2.37, 3.54, 27.04], [-0.56, 6.23, 27.05], [-0.49, 3.61, 27.24], [2.26, 6.11, 27.17], [-2.51, 8.42, 27.44], [4.35, 1.27, 27.58], [6.2, 6.66, 27.3], [6.02, 3.1, 27.56], [2.61, 1.88, 27.61], [-0.81, 7.92, 27.61], [4.71, 4.94, 27.83], [7.53, 5.0, 27.98], [9.87, 0.74, 27.96], [4.3, 9.59, 27.99], [9.45, 2.41, 28.46], [7.73, 1.92, 28.65], [0.59, 5.41, 40.83], [9.24, 2.97, 40.47], [0.59, 2.96, 38.05], [-1.13, 5.41, 38.31], [0.59, 5.42, 35.49], [9.24, 2.97, 35.49], [0.65, 2.72, 32.96], [-1.06, 5.42, 32.91], [0.89, 5.06, 28.39], [-0.74, 3.47, 30.7], [0.59, 0.52, 40.83], [5.78, 7.86, 40.47], [7.51, 7.86, 38.05], [9.24, 0.52, 38.31], [0.59, 0.52, 35.49], [5.78, 7.86, 35.49], [7.56, 7.87, 32.81], [9.22, 0.33, 33.16], [-2.65, 9.54, 29.54], [5.57, 7.79, 30.26], [7.51, 5.41, 40.83], [5.78, 2.97, 40.47], [7.51, 2.96, 38.05], [5.78, 5.41, 38.31], [7.51, 5.42, 35.49], [5.78, 2.97, 35.49], [7.46, 3.17, 33.09], [5.75, 5.5, 32.6], [7.75, 5.49, 30.12], [5.69, 3.1, 30.72], [7.51, 0.52, 40.83], [2.32, 7.86, 40.47], [4.05, 7.86, 38.05], [5.78, 0.52, 38.31], [7.51, 0.52, 35.49], [2.32, 7.86, 35.49], [3.95, 7.73, 32.83], [5.62, 0.7, 32.87], [7.76, 1.02, 30.82], [2.56, 8.08, 30.27], [4.05, 5.41, 40.83], [2.32, 2.97, 40.47], [4.05, 2.96, 38.05], [2.32, 5.41, 38.31], [4.05, 5.42, 35.49], [2.32, 2.97, 35.49], [3.8, 3.16, 32.79], [1.65, 5.29, 31.53], [4.05, 5.35, 29.85], [2.03, 2.52, 30.13], [4.05, 0.52, 40.83], [-1.14, 7.86, 40.47], [0.59, 7.86, 38.05], [2.32, 0.52, 38.31], [4.05, 0.52, 35.49], [-1.14, 7.86, 35.49], [0.67, 7.82, 32.87], [2.45, 0.42, 32.3], [4.24, 0.61, 29.86], [-0.43, 7.64, 30.13]], "relaxed_positions_A": [[2.89, 2.3, 7.17], [6.27, 4.74, 7.53], [4.39, 2.21, 7.94], [6.03, 1.92, 7.27], [2.37, 5.06, 7.95], [-0.4, 4.88, 7.88], [1.13, 3.18, 8.04], [0.95, 6.58, 8.37], [4.17, 7.96, 8.57], [7.53, 1.71, 8.26], [9.15, 1.07, 8.17], [2.61, 8.51, 8.28], [7.46, 6.0, 8.62], [4.8, 3.78, 8.7], [4.73, 6.34, 8.51], [7.62, 3.45, 8.71], [0.26, 8.62, 9.24], [1.24, 1.22, 9.25], [10.16, 0.24, 9.46], [-1.57, 4.86, 9.3], [3.47, 4.93, 9.38], [1.76, 9.61, 9.5], [6.73, 1.01, 9.72], [5.3, 8.72, 9.63], [2.34, 3.56, 10.07], [-0.52, 6.25, 10.13], [-0.54, 3.62, 10.26], [2.37, 6.26, 10.24], [-2.57, 8.49, 10.32], [4.19, 1.4, 9.73], [6.21, 6.73, 10.37], [6.19, 3.14, 10.53], [2.49, 1.82, 10.29], [-0.86, 7.96, 10.4], [4.67, 4.9, 10.94], [7.5, 4.93, 10.97], [2.14, 9.02, 11.19], [9.82, 0.8, 11.17], [0.88, 4.87, 11.48], [7.76, 0.02, 11.61], [2.6, 7.35, 11.58], [9.49, 2.49, 11.53], [4.29, 7.56, 11.99], [7.8, 2.3, 12.01], [-0.49, 8.42, 12.11], [2.28, 1.38, 12.02], [4.28, 0.58, 12.62], [-2.61, 9.16, 12.54], [7.79, 5.51, 12.59], [4.31, 4.3, 12.55], [5.27, 2.79, 12.59], [6.8, 6.98, 12.62], [0.14, 3.12, 12.81], [1.59, 6.66, 12.81], [-0.89, 5.78, 12.96], [2.62, 4.0, 12.96], [5.65, 9.19, 13.48], [6.45, 0.59, 13.48], [6.92, 2.45, 13.65], [1.73, 2.45, 13.65], [5.19, 7.34, 13.65], [0.0, 7.34, 13.65], [4.72, 5.48, 13.81], [7.38, 4.3, 13.81], [0.89, 8.89, 14.34], [0.84, 0.89, 14.34], [3.32, 1.77, 14.48], [-1.59, 8.01, 14.48], [8.51, 2.06, 14.65], [3.6, 7.72, 14.65], [-0.86, 4.28, 14.71], [2.59, 5.5, 14.71], [2.59, 9.17, 14.71], [9.51, 0.61, 14.71], [0.47, 6.26, 15.17], [1.26, 3.52, 15.17], [6.08, 7.16, 15.34], [6.02, 2.62, 15.34], [2.59, 0.0, 15.76], [6.05, 4.89, 15.76], [7.78, 7.34, 15.76], [4.32, 2.45, 15.76], [8.18, 5.67, 16.19], [3.92, 4.11, 16.19], [9.21, 0.08, 16.36], [2.9, 9.7, 16.36], [4.32, 7.95, 16.82], [7.78, 1.83, 16.82], [0.86, 3.06, 16.82], [0.86, 6.72, 16.82], [2.57, 6.26, 16.88], [-0.84, 3.52, 16.88], [4.02, 1.28, 17.05], [-2.29, 8.51, 17.05], [1.17, 1.36, 17.19], [0.56, 8.42, 17.19], [7.05, 3.83, 17.71], [5.05, 5.95, 17.71], [3.46, 4.89, 17.88], [5.19, 0.0, 17.88], [0.0, 0.0, 17.88], [-1.73, 4.89, 17.88], [-0.14, 5.95, 18.05], [1.87, 3.83, 18.05], [5.75, 8.42, 18.57], [6.35, 1.36, 18.57], [2.9, 8.51, 18.71], [9.21, 1.28, 18.71], [4.35, 3.52, 18.88], [7.75, 6.26, 18.88], [2.59, 1.83, 18.94], [-0.86, 7.95, 18.94], [6.05, 6.72, 18.94], [6.05, 3.06, 18.94], [-2.29, 9.7, 19.4], [4.02, 0.08, 19.4], [-1.26, 4.11, 19.57], [2.99, 5.67, 19.57], [4.32, 9.78, 20.0], [0.86, 4.89, 20.0], [-0.86, 2.45, 20.0], [2.59, 7.34, 20.0], [0.84, 2.62, 20.43], [0.89, 7.16, 20.43], [6.45, 3.52, 20.6], [5.65, 6.26, 20.6], [7.78, 5.5, 21.06], [4.32, 4.28, 21.06], [4.32, 0.61, 21.06], [-2.59, 9.17, 21.06], [-1.59, 7.72, 21.12], [3.32, 2.06, 21.12], [3.6, 8.01, 21.29], [8.51, 1.77, 21.29], [6.02, 0.89, 21.43], [6.08, 8.89, 21.43], [2.2, 4.3, 21.95], [-0.47, 5.48, 21.95], [0.0, 7.34, 22.12], [5.19, 7.34, 22.12], [1.73, 2.45, 22.12], [6.92, 2.45, 22.12], [1.26, 0.59, 22.29], [0.47, 9.19, 22.29], [7.82, 3.99, 22.83], [4.3, 5.78, 22.8], [6.78, 6.65, 22.96], [5.31, 3.12, 22.95], [1.61, 6.98, 23.15], [0.14, 2.82, 23.13], [2.59, 9.16, 23.17], [9.5, 0.63, 23.18], [-0.85, 4.28, 23.2], [2.59, 5.51, 23.17], [7.36, 1.38, 23.65], [4.7, 8.42, 23.61], [2.61, 2.26, 23.79], [-0.87, 7.52, 23.81], [6.07, 4.85, 24.25], [2.57, -0.0, 24.2], [4.29, 2.48, 24.24], [-2.56, 7.32, 24.22], [4.65, 0.79, 24.62], [-2.96, 8.99, 24.65], [2.33, 4.94, 24.81], [-0.54, 4.78, 24.86], [0.93, 3.06, 25.32], [0.94, 6.71, 25.4], [4.32, 7.87, 25.23], [7.75, 1.84, 25.31], [9.46, 1.34, 25.37], [2.65, 8.44, 25.44], [7.54, 6.13, 25.51], [4.65, 3.56, 25.57], [4.67, 6.21, 25.59], [7.47, 3.51, 25.77], [0.19, 8.7, 26.32], [1.66, 1.07, 26.22], [-3.35, 9.77, 26.32], [-1.69, 4.85, 26.41], [3.47, 4.9, 26.38], [5.05, 0.11, 26.24], [6.64, 1.01, 26.43], [5.42, 8.62, 26.39], [2.36, 3.52, 27.05], [-0.55, 6.22, 27.07], [-0.48, 3.6, 27.22], [2.23, 6.06, 27.17], [-2.5, 8.43, 27.41], [4.33, 1.26, 27.59], [6.22, 6.66, 27.28], [6.01, 3.09, 27.59], [2.59, 1.85, 27.61], [-0.79, 7.92, 27.63], [4.71, 4.96, 27.84], [7.53, 4.99, 27.98], [9.91, 0.73, 27.96], [4.31, 9.55, 27.98], [9.47, 2.4, 28.45], [7.75, 1.88, 28.62], [0.61, 5.53, 40.57], [9.25, 3.09, 40.21], [0.61, 3.09, 37.8], [-1.12, 5.53, 38.06], [0.61, 5.54, 35.23], [9.25, 3.09, 35.23], [0.62, 2.9, 32.8], [-1.05, 5.58, 32.76], [0.88, 5.0, 28.36], [-0.84, 3.53, 30.64], [0.61, 0.64, 40.57], [5.79, 7.98, 40.21], [7.52, 7.98, 37.8], [9.26, 0.64, 38.06], [0.61, 0.64, 35.23], [5.8, 7.98, 35.23], [7.57, 7.97, 32.64], [9.26, 0.47, 32.95], [-2.66, 9.53, 29.45], [5.62, 7.79, 30.22], [7.52, 5.53, 40.57], [5.79, 3.09, 40.21], [7.52, 3.09, 37.8], [5.8, 5.53, 38.06], [7.53, 5.54, 35.23], [5.8, 3.09, 35.23], [7.48, 3.29, 32.92], [5.73, 5.6, 32.58], [7.67, 5.52, 30.08], [5.67, 3.18, 30.64], [7.52, 0.64, 40.57], [2.33, 7.98, 40.21], [4.07, 7.98, 37.8], [5.8, 0.64, 38.06], [7.53, 0.64, 35.23], [2.34, 7.98, 35.23], [4.0, 7.88, 32.69], [5.63, 0.83, 32.78], [7.66, 1.11, 30.71], [2.59, 8.24, 30.23], [4.07, 5.53, 40.57], [2.33, 3.09, 40.21], [4.07, 3.09, 37.8], [2.34, 5.53, 38.06], [4.07, 5.54, 35.23], [2.34, 3.09, 35.23], [3.8, 3.22, 32.65], [1.67, 5.43, 31.42], [4.06, 5.45, 29.8], [1.97, 2.47, 30.11], [4.07, 0.64, 40.57], [-1.12, 7.98, 40.21], [0.61, 7.98, 37.8], [2.34, 0.64, 38.06], [4.07, 0.64, 35.23], [-1.12, 7.98, 35.23], [0.7, 7.96, 32.71], [2.43, 0.53, 32.35], [4.21, 0.65, 29.88], [-0.57, 7.66, 30.15]], "largest_force_eV_per_A": 0.068}, "notes_on_the_results": {"warnings": ["Y₃Al₅O₁₂'s bare levels, and so the dipole, are those of its partly filled plane, and may be far from a real surface's. So may the line-up, where the crystals hardly bond.", "The joined cell has rearranged, moving an atom of Tm in TmAu by 1.9 Å, and another search could end elsewhere.", "Alone, the slab of Y₃Al₅O₁₂ has rearranged, moving an atom of O by 2.8 Å. Its bare levels are that slab's, and the work is measured against it.", "In the joined cell, through much of the slab of TmAu, some distances between neighbours have changed by about 0.3 Å beyond any strain, so it may no longer have the structure that is named.", "The method joins the film to the table's slab again only where under 0.5 J/m² of work is left, so this joined cell is the search's own, and may not be the lowest. A lower one would have a higher work, and could have another line-up and dipole.", "The comparison with measurements had each search's own bare slabs and joined cell, so it doesn't test a work that is found this way."]}, "run_times": ["structure search with the learned potential PET-MAD and D3 (260 atoms): 669 s on 16 vCPUs (Intel Xeon).", "r²SCAN+rVV10 potentials and edges of a bulk crystal in our DFT code (80 atoms): 13 s on 16 vCPUs (AMD EPYC).", "HSE06 band edges of a bulk crystal in our DFT code (80 atoms): 28 s on 60 vCPUs (AMD EPYC).", "r²SCAN+rVV10 relaxation of a slab in our DFT code, 3 runs (60 to 260 atoms): 135 to 1,201 s each on 16 vCPUs (Intel Xeon).", "r²SCAN+rVV10 single point of a slab in our DFT code (260 atoms): 398 s on 60 vCPUs (AMD EPYC).", "r²SCAN+rVV10 single point of a slab in our DFT code, 2 runs (60 to 200 atoms): 125 to 385 s each on 16 vCPUs (Intel Xeon).", "r²SCAN+rVV10 single point of the table's slab in our DFT code (200 atoms): 424 s on 16 vCPUs (Intel Xeon).", "HSE06 band edges of Y₃Al₅O₁₂, at listed points and over the zone, in our DFT code (80 atoms): 61 s on 16 vCPUs (AMD EPYC)."]}